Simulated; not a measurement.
{"property": "binding of a point defect to a dislocation", "host": "Au", "host_structure": "fcc", "dislocation": "1/2⟨110⟩ 60° dislocation", "burgers_vector": "1/2⟨110⟩, 2.89 Å long", "line": "⟨110⟩", "glide_plane": "{111}", "defect": "Ar in place of Au", "series": ["Substitutes for Au, and its vacancy, at the 1/2⟨110⟩ 60° dislocation in Au, by defect", "Ar in place of Au at the dislocations of Au, by dislocation", "Substitutional Ar at the 1/2⟨110⟩ 60° dislocation in fcc elements, by host"], "definition": "The defect's energy in the perfect crystal less that at its best place found at the core, each over the same cell without it, so that a positive value means attraction. The defect is defined by the atoms added and removed, and may take any shape.", "cell": "A periodic cell of 630 atoms, 8.7 Å long along the line, has two straight dislocations of opposite sign. Each lies 22 Å from the nearest other, and the cell was strained to cancel its mean normal stresses across the line, which leaves shear stresses of up to 0.6 GPa. Like dislocations repeat every 44 Å on a glide plane, which makes a split or spread core narrower than a lone one. One dislocation takes the defect.", "method": "Plane-wave PAW DFT in our DFT code, at 0 K, with no vibrations or spin–orbit coupling. Every run has a cutoff of 330 eV (the middle of its fade, and below the program's default for many elements), with our DFT code's larger frozen core for Au, and Gaussian smearing of 0.25 eV. PBEsol relaxed the structures, at its own lattice. The values in r²SCAN and RPBE are single points on those, scaled to each one's own volume. Each supercell's energy follows our DFT code's search for lower electronic states, magnetic ones included. The reference is a perfect supercell of 243 atoms with the same length along the line. Forces are under 0.02 eV/Å, with the atoms over 12 Å across the line from the defect held, on a 1×1×2 k-mesh that is shifted by a quarter step. Half-shifted meshes of 2×2×7 and 3×3×7 in the two cells, run from the same moments with no new search, change PBEsol's binding by +0.01 eV, which is added to each method's value. They also decide between places within 0.08 eV.", "search": "At the core the learned potential PET-MAD made 41 relaxations, from unlike sites and from random leaps. DFT relaxed 5 structures: the lowest of those and some sites picked for their strain or bonding. The perfect crystal was searched likewise, with 1 in DFT.", "known_errors": "This kind of calculation narrowly missed its check against measurements. r²SCAN gave 9 of 13 bindings within a factor of 1.5 (median error 18%), while H in Al, N in Fe, O in Ta and Ag in Al were 36 to 70% too weak. Differences between like cases had 13 of 16 signs right, but a median error of 53%, where 50% was allowed. That covers only the hosts Al, Fe, Ni, Cu, Ag, Ta and W. In a test with embedded-atom potentials, this cell bound a vacancy 15% more strongly in Al and 26% more strongly in Cu than a cell over twice as wide. In 5 DFT repeats, a line at least half as long again changed the binding by 0.015 eV (3%) on average. In 11 random cases, a search twice as wide and from another seed changed none by over 0.03 eV (3%). On nine bindings in Al, Cu, Mo and W, eight of them in smaller cells, r²SCAN in VASP differed by 0.012 eV (2%) on average, and by at most 0.035 eV (9%). On 27 in Al, Nb and Ta it differed by 0.029 eV (4%) on average, and most for Fe, whose moments differed too: by 0.12 eV (14%) in Ta, and by 0.23 eV in Nb, where our DFT code found no binding. In 58 tests of r²SCAN, PBEsol and RPBE on small cells, these settings gave forces within 0.5% of those at 600 eV with the default cores.", "binding_energy_eV": {"PBEsol": 0.53, "r²SCAN": 0.57, "RPBE": 0.57}, "agreement": "All find attraction. They span 0.04 eV, or 7% of their mean size.", "by_place": {"about": "PBEsol's binding at each unlike place that it relaxed, on the relaxations' mesh, plus the finer meshes' change of the best place's binding. So the other rows can be 0.1 eV off.", "columns": ["x from the core's middle (Å)", "y", "the clean site's volume (% over the crystal's)", "nearest atoms", "binding (eV)"], "rows": [[-3.2, 2.1, 4.7, "13 Au at 2.92–3.53 Å", 0.53], [-5.7, 2.2, 4.5, "13 Au at 2.92–3.43 Å", 0.52], [-15.5, 0.1, -0.1, "12 Au at 2.91–3.02 Å", 0.01, "between the dislocations"], [-5.8, -0.1, -1.2, "13 Au at 2.85–3.53 Å", -0.1], [-3.5, -0.2, -1.3, "12 Au at 2.85–3.36 Å", -0.1]]}, "structures_in_PBEsol": {"about": "Of the main states. Atoms are given in Å from the guest, with z along the line, and at the core y normal to {111}. The crystal's nearest neighbours are 2.89 Å apart. A Löwdin charge depends on its basis, and suits only a comparison of the two places.", "clean_core": {"atoms_unlike_the_crystal's_by_common_neighbour_analysis_in_2.89_ang_of_line": {"hcp": 7, "other": 5}}, "at_the_core": {"ang_from_the_core's_middle": 3.8, "side": "away from the extra half-plane (stretched)", "clean_site's_Voronoi_volume_percent_over_the_crystal's": 4.7, "nearest_atoms": "13 Au at 2.92–3.53 Å", "ang_off_its_site": 0.1, "host_atoms_that_moved_over_0.3_bonds": 0, "Lowdin_charge_e": 0.11, "moment_added_to_the_cell_muB": 0.0, "atoms": ["Ar 0.00 0.00 0.00", "Au -0.27 -2.55 1.40", "Au -0.38 -0.04 2.92", "Au -1.11 2.34 -1.43", "Au 1.80 2.34 0.01", "Au -0.37 -0.06 -2.93", "Au -0.26 -2.55 -1.54", "Au -1.11 2.34 1.53", "Au 2.80 0.02 1.40", "Au 2.78 0.01 -1.54", "Au 2.11 -2.40 -0.11", "Au -2.94 0.05 -1.44", "Au -2.94 0.04 1.48", "Au -2.62 -2.37 -0.04", "Au 1.49 2.18 -2.82", "Au 1.51 2.20 2.84", "Au 2.10 -2.38 2.75"]}, "in_the_perfect_crystal": {"nearest_atoms": "12 Au at 2.91–2.97 Å", "ang_off_its_site": 0.0, "host_atoms_that_moved_over_0.3_bonds": 0, "Lowdin_charge_e": 0.12, "moment_added_to_the_cell_muB": 0.0, "atoms": ["Ar 0.00 0.00 0.00", "Au 0.00 0.00 -2.91", "Au 0.00 0.00 2.91", "Au 0.86 -2.43 -1.47", "Au -0.85 2.42 1.48", "Au -1.71 -2.42 0.00", "Au 1.72 2.42 0.00", "Au -0.85 2.43 -1.48", "Au 0.86 -2.42 1.48", "Au 2.57 0.00 -1.48", "Au -2.57 -0.01 1.48", "Au -2.58 -0.01 -1.48", "Au 2.58 0.00 1.48", "Au -3.31 2.34 0.00", "Au -1.65 -2.34 -2.87", "Au 1.66 2.34 2.87", "Au 1.66 2.34 -2.87", "Au -1.65 -2.34 2.87", "Au 3.32 -2.34 0.00"]}}, "run_times": ["PBEsol relaxation of the host alone in the dipole's cell, with a search for lower electronic states, in our DFT code (630 atoms): 240 s on one H200.", "a search of a defect's sites and shapes, with the learned potential PET-MAD, 2 runs (243 to 630 atoms): 196 to 197 s each on 16 vCPUs (AMD EPYC).", "PBEsol relaxation of the defect in the dipole's cell, with a search for lower electronic states, in our DFT code, 5 runs (630 atoms): 146 to 160 s each on one H100.", "PBEsol single point of the host alone in the dipole's cell, on a finer mesh, in our DFT code (630 atoms): 78 s on one H200.", "PBEsol single point of the defect in the dipole's cell, on a finer mesh, in our DFT code, 2 runs (630 atoms): 162 to 165 s each on one H100.", "r²SCAN single point of the defect in the dipole's cell, with a search for lower electronic states, in our DFT code (630 atoms): 219 s on one H100.", "r²SCAN single point of the host alone in the dipole's cell, with a search for lower electronic states, in our DFT code (630 atoms): 214 s on one H100.", "RPBE single point of the defect in the dipole's cell, with a search for lower electronic states, in our DFT code (630 atoms): 134 s on one H100.", "RPBE single point of the host alone in the dipole's cell, with a search for lower electronic states, in our DFT code (630 atoms): 135 s on one H100.", "PBEsol relaxation of the host alone in the perfect supercell, with a search for lower electronic states, in our DFT code (243 atoms): 644 s on 16 vCPUs (AMD EPYC).", "PBEsol relaxation of the defect in the perfect supercell, with a search for lower electronic states, in our DFT code (243 atoms): 24 s on one H100.", "PBEsol single point of the host alone in the perfect supercell, on a finer mesh, in our DFT code (243 atoms): 26 s on one H100.", "PBEsol single point of the defect in the perfect supercell, on a finer mesh, in our DFT code (243 atoms): 26 s on one H100.", "r²SCAN single point of the defect in the perfect supercell, with a search for lower electronic states, in our DFT code (243 atoms): 33 s on one H100.", "r²SCAN single point of the host alone in the perfect supercell, with a search for lower electronic states, in our DFT code (243 atoms): 846 s on 16 vCPUs (AMD EPYC).", "RPBE single point of the defect in the perfect supercell, with a search for lower electronic states, in our DFT code (243 atoms): 22 s on one H100.", "RPBE single point of the host alone in the perfect supercell, with a search for lower electronic states, in our DFT code (243 atoms): 603 s on 16 vCPUs (AMD EPYC)."]}